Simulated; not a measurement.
{"property": "cleavage with guests", "host": "Mo", "host_structure": "bcc", "plane": "(1 0 0)", "guest": "Sc on Mo sites", "coverage": "2.52 per nm², which is 1 in 4 of the plane's own cells", "series": ["The cleavage of bcc Mo on (1 0 0), with guests on Mo sites, 1 in 4 cells", "The cleavage of bcc Mo on (1 0 0), with Sc on Mo sites"], "definition": "The guests lie in an ordered sheet at the cut. The work of separation is the energy to part the crystal at a cut, per unit area, and so is the sum of the two new faces' energies. The rigid one moves the two sides apart with no atom relaxed, and the traction is its slope with the opening. The relaxed work's change for each guest is the guest's energy on the new face less that in the crystal, which is the segregation energy in Rice and Wang's theory of embrittlement. A negative one weakens the crystal. The number of guests is fixed, as in a fast fracture, and every cell is neutral. The relaxed work takes them from their lowest form in the crystal to their lowest on a face, and the rigid one parts the crystal as it has relaxed around them. The rigid values are those of one cut. The cut one layer further along, or one that leaves the guests on the other half, can be weaker. Other defects of the same atoms in the crystal, such as an interstitial guest beside a vacancy, weren't searched, and may be lower. The z axis is the plane's normal, so a slab's upper face is (1 0 0).", "method": "r²SCAN in VASP 6.6.1 (a patched build), on 40 sites that are 15.8 Å thick, in a cell of 6.30 × 6.30 Å, with about 12.5 Å of vacuum once they're apart. The learned potential PET-MAD ranked the plane's cuts, of which r²SCAN's lowest was taken, and searched the clean faces for a reconstruction in this cell. It then relaxed the guest from the faces' outermost Mo sites, and from each sort of Mo site in the crystal, in 22 relaxations. r²SCAN relaxed the lowest forms, and every value and structure here is DFT's. In the crystal the plane's lattice and the cell's lean were held, and its height relaxed on the coarser mesh, so the traction at no opening isn't quite zero. Moments were tried with the guest in the crystal and on a face. In the guest's relaxations, the host's own atoms were given moments only on a face whose clean form has some. Proposed forms in which a layer peels off, or a whole dense plane of a clean face slides onto other sites, were left out, since in a metastable crystal they begin another phase. The slab's middle, with 8 of its atoms, was held as in the crystal. The rest was relaxed on 18 k-points, and the energy is on 49 k-points, with Methfessel–Paxton smearing of 0.16 eV and, where its faces differ, a dipole correction. A relaxation had that only if the slab has a gap and its two vacuum levels differ by over 1 eV. The closed cell has the same points in the plane, and its cut was opened by lengthening its third vector, with fewer points along that as it opens, which can move the curve's tail by up to 3% of the work. All values are from plane waves to 600 eV and the PAW datasets Mo_sv_GW and Sc_sv_GW. Stresses were corrected for the basis's Pulay stress. Moments, parallel on each face, were tried on any d elements among the atoms that lose bonds. A magnetic state is given if it's over 4 meV lower, so where moments are just setting in, a traction can be too high by a few per cent of the peak. PBEsol, RPBE and r²SCAN+rVV10 repeated the key energies, and the traction at r²SCAN's peak, as single points on its structures, strained to their own lattices, but for r²SCAN+rVV10, which is on r²SCAN's. The other functionals had the starting moments of r²SCAN's magnetic states, and tried no others. Bader's charges are from critic2. Neighbours are listed out to 3.33 Å, or to 1.22 times the nearest one's distance if that is more, and gaps are those on the k-mesh. There is no spin–orbit coupling, zero-point motion or temperature.", "known_errors": "On the cases calculated so far, the main method missed its check against published measurements, most of them taken from abstracts or at second hand: against solutes' measured enthalpies of segregation to elements' surfaces, the sign was right in 63 of 69. The size was off by 85% (0.33 eV) at the median of 30, and typically 1.7 times the measured one, and the order was right in 87% of the pairs whose measurements differ by over 30%. In a few tests, a finer k-mesh, a thicker slab or single points in a second code, our DFT code, moved a guest's change in the relaxed work by about 0.01 eV, or under 1% of its cell's work. A harder search of 9 random cases moved none by over 0.01 eV. Those forms are included, but a face, or a guest on a site, may have a lower one too. The changes in the rigid work and the traction depend far more on the guest's form, and on how it lies to the cut: with N in AlN, two equally low forms give the first as 0.0 and −1.0 eV. ", "doubts": ["Some of these results are doubtful; see the notes after them."], "change_in_the_relaxed_work_eV_per_guest": {"r2SCAN": -1.58, "PBEsol": -1.63, "RPBE": -1.5, "r2SCAN+rVV10": -1.67}, "agreement_on_that_change": "The methods agree on the sign. They span 0.17 eV, or 11% of their mean size.", "change_in_the_relaxed_work_percent": {"r2SCAN": -9.3, "PBEsol": -9.4, "RPBE": -10.0, "r2SCAN+rVV10": -9.0}, "change_in_the_rigid_work_eV_per_guest": {"r2SCAN": -1.59, "PBEsol": -1.53, "RPBE": -1.46, "r2SCAN+rVV10": -1.67}, "change_in_the_peak_traction_percent": {"r2SCAN": -7.9, "PBEsol": -7.4, "RPBE": -8.3, "r2SCAN+rVV10": -7.8}, "agreement_on_the_traction's_change": "The methods agree on the sign. They span 0.9 percentage points, or 11% of their mean size.", "relaxed_work_of_separation_J_per_m2": {"with_guests": {"r2SCAN": 6.17, "PBEsol": 6.41, "RPBE": 5.36, "r2SCAN+rVV10": 6.81}, "clean": {"r2SCAN": 6.81, "PBEsol": 7.08, "RPBE": 5.96, "r2SCAN+rVV10": 7.48}}, "peak_traction_GPa": {"with_guests": {"r2SCAN": 39.5, "PBEsol": 39.1, "RPBE": 34.1, "r2SCAN+rVV10": 41.1}, "clean": {"r2SCAN": 42.9, "PBEsol": 42.2, "RPBE": 37.1, "r2SCAN+rVV10": 44.6}}, "cut": {"bonds_broken_in_the_cell": "16 Mo–Mo of 2.73 Å, 8 Mo–Mo of 3.15 Å", "outermost_atoms": "4 Mo on both faces", "gap_between_its_atomic_planes_ang": 1.58}, "perfect_crystal_r2SCAN": {"space_group": "Im-3m (229)", "conventional_cell_to_which_the_indices_refer": {"a_ang": 3.151}, "atoms": [{"element": "Mo", "neighbours_ang": "8 Mo at 2.729, 6 Mo at 3.151", "bader_charge_e": 0.0}]}, "guest_in_the_crystal_r2SCAN": {"distance_from_the_cut's_middle_ang": 0.81, "neighbours_ang": "8 Mo at 2.774, 4 Mo at 3.151, 2 Mo at 3.166", "bader_charge_e": 1.32, "expansion_along_the_normal_on_the_coarser_mesh_ang": 0.05, "that_on_the_finer_mesh_estimated_from_its_remaining_stress_ang": 0.03, "starts_on_the_coarser_mesh": [{"start": "one of the search's", "ended": "as the one given"}], "structure": {"cell_ang": [[6.303, 0.0, 0.0], [0.0, 6.303, 0.0], [0.0, 0.0, 15.811]], "atoms_ang": ["Mo 1.555 -1.555 0.822", "Mo 3.151 -3.151 2.375", "Mo 4.726 -4.726 3.964", "Mo 6.303 -6.303 5.527", "Mo 7.879 -7.879 7.115", "Mo 9.454 -9.454 8.689", "Mo 11.029 -11.029 10.266", "Mo 12.606 -12.606 11.872", "Mo 14.161 -14.161 13.408", "Mo 1.555 1.555 0.822", "Mo 3.151 0.000 2.387", "Mo 4.726 -1.577 3.964", "Mo 6.303 -3.151 5.539", "Mo 7.879 -4.727 7.115", "Mo 9.454 -6.303 8.691", "Mo 11.029 -7.879 10.266", "Mo 12.606 -9.454 11.842", "Mo 14.161 -11.050 13.408", "Mo 15.757 -12.606 15.020", "Mo 4.748 -1.555 0.822", "Mo 6.303 -3.151 2.387", "Mo 7.879 -4.726 3.964", "Mo 9.454 -6.303 5.539", "Mo 11.030 -7.879 7.115", "Mo 12.606 -9.454 8.691", "Mo 14.182 -11.029 10.266", "Mo 15.757 -12.606 11.842", "Mo 17.353 -14.161 13.408", "Mo 18.908 -15.757 15.020", "Mo 4.748 1.555 0.822", "Mo 6.303 0.000 2.358", "Mo 7.879 -1.577 3.964", "Mo 9.454 -3.151 5.541", "Mo 11.030 -4.727 7.115", "Mo 12.606 -6.303 8.703", "Mo 14.182 -7.879 10.266", "Mo 15.757 -9.454 11.854", "Mo 17.353 -11.050 13.408", "Mo 18.908 -12.606 15.020", "Sc 15.757 -15.757 15.020"]}}, "guest_on_a_face_r2SCAN": {"face": "upper", "height_over_the_host's_outermost_atom_ang": 0.47, "neighbours_ang": "1 Mo at 2.886, 2 Mo at 2.920, 1 Mo at 2.951, 2 Mo at 3.115, 2 Mo at 3.274, 1 Mo at 3.436", "bader_charge_e": 1.32, "work_function_eV": {"upper_face": 3.58, "lower_face": 4.0}, "starts_on_the_coarser_mesh": [{"start": "one of the search's", "ended": "as the one given"}], "structure": {"cell_ang": [[6.303, 0.0, 0.0], [0.0, 6.303, 0.0], [0.0, 0.0, 26.7]], "atoms_ang": ["Mo 1.753 -1.397 6.365", "Mo 3.145 -3.159 7.802", "Mo 4.733 -4.723 9.407", "Mo 6.303 -6.303 10.972", "Mo 7.879 -7.879 12.553", "Mo 9.455 -9.455 14.128", "Mo 11.030 -11.033 15.708", "Mo 12.597 -12.615 17.281", "Mo 14.172 -14.172 18.883", "Mo 1.403 1.402 6.365", "Mo 3.166 0.013 7.801", "Mo 4.728 -1.575 9.408", "Mo 6.303 -3.150 10.965", "Mo 7.879 -4.727 12.553", "Mo 9.455 -6.303 14.128", "Mo 11.027 -7.882 15.697", "Mo 12.607 -9.453 17.251", "Mo 14.177 -11.035 18.889", "Mo 15.800 -12.488 20.233", "Mo 4.557 -1.746 6.369", "Mo 6.317 -3.138 7.801", "Mo 7.879 -4.728 9.406", "Mo 9.456 -6.303 10.965", "Mo 11.030 -7.879 12.553", "Mo 12.606 -9.455 14.128", "Mo 14.185 -11.027 15.714", "Mo 15.759 -12.604 17.251", "Mo 17.333 -14.182 18.856", "Mo 19.026 -15.714 20.233", "Mo 4.907 1.753 6.365", "Mo 6.297 -0.007 7.802", "Mo 7.883 -1.571 9.407", "Mo 9.453 -3.153 10.964", "Mo 11.030 -4.727 12.553", "Mo 12.606 -6.303 14.128", "Mo 14.179 -7.879 15.708", "Mo 15.757 -9.455 17.318", "Mo 17.343 -11.040 18.883", "Mo 18.762 -12.753 20.284", "Sc 15.795 -15.720 20.753"]}}, "clean_slab_r2SCAN": {"work_function_eV": 3.97, "largest_move_from_the_crystal's_sites_ang": 0.27, "gain_over_the_plane's_own_cell_by_reconstructing_J_per_m2": 0.15}, "rigid_opening_with_guests_r2SCAN": {"columns": ["opening_ang", "energy_J_per_m2", "traction_GPa", "largest_moment_muB"], "rows": ["0 | 0.0 | 0.4 | –", "0.25 | 0.436 | 28.8 | –", "0.45 | 1.118 | 37.7 | –", "0.65 | 1.899 | 39.5 | –", "0.9 | 2.851 | 36.0 | –", "1.4 | 4.364 | 25.0 | –", "2.2 | 5.768 | 11.7 | 0.83", "apart | 6.93 | – | 1.09"]}, "rigid_opening_clean_r2SCAN": {"columns": ["opening_ang", "energy_J_per_m2", "traction_GPa", "largest_moment_muB"], "rows": ["0 | 0.0 | -0.46 | –", "0.25 | 0.418 | 31.0 | –", "0.45 | 1.153 | 40.9 | –", "0.65 | 2.0 | 42.9 | –", "0.9 | 3.052 | 40.6 | –", "1.4 | 4.792 | 29.3 | –", "2.2 | 6.391 | 12.4 | 0.62", "apart | 7.573 | – | 0.74"]}, "notes_on_the_results": {"doubts": ["From either of two starts, a single point for PBEsol's value kept under half the moments of the state that it repeats, so it may be another magnetic state's.", "From either of two starts, a single point for RPBE's value kept under half the moments of the state that it repeats, so it may be another magnetic state's.", "r²SCAN gave the host's atoms at the faces moments of up to 1.09 μB, though the crystal isn't a magnet. It tends to overstate metals' magnetism."]}, "run_times": ["r²SCAN relaxation of the crystal, in VASP (1 atoms): 178 s on 16 vCPUs (AMD EPYC).", "a search of cuts and their faces on the learned potential PET-MAD (10 atoms): 68 s on 16 vCPUs (Intel Xeon).", "r²SCAN relaxation of a slab, in VASP (10 atoms): 504 s on 16 vCPUs (AMD EPYC).", "r²SCAN trial of moments, in VASP (10 atoms): 2,384 s on 16 vCPUs (AMD EPYC).", "r²SCAN relaxation of a slab, from a shake, in VASP (10 atoms): 1,091 s on 16 vCPUs (AMD EPYC).", "a search of faces in a wider cell on the learned potential PET-MAD (40 atoms): 252 s on 16 vCPUs (Intel Xeon).", "r²SCAN relaxation of a slab, in VASP, 3 runs (40 atoms): 1,081 to 13,306 s each on 32 vCPUs (AMD EPYC, Intel Xeon).", "r²SCAN trial of moments, in VASP, 3 runs (40 atoms): 1,890 to 6,161 s each on 32 vCPUs (AMD EPYC).", "r²SCAN relaxation of a slab, from a shake, in VASP (40 atoms): 6,433 s on 32 vCPUs (AMD EPYC).", "a search of a guest's sites on the learned potential PET-MAD (40 atoms): 59 s on 16 vCPUs (AMD EPYC).", "r²SCAN single point of the closed cell, in VASP, 3 runs (40 atoms): 1,000 to 1,833 s each on 32 vCPUs (AMD EPYC).", "r²SCAN single point of a slab, in VASP, 4 runs (40 atoms): 3,921 to 10,169 s each on 32 vCPUs (AMD EPYC, Intel Xeon).", "r²SCAN single point of a partly opened cut, in VASP, 12 runs (40 atoms): 1,356 to 9,259 s each on 32 vCPUs (AMD EPYC, Intel Xeon).", "PBEsol relaxation of the crystal, in VASP (1 atoms): 78 s on 16 vCPUs (AMD EPYC).", "PBEsol single point of the closed cell, in VASP, 2 runs (40 atoms): 855 to 1,501 s each on 32 vCPUs (Intel Xeon).", "PBEsol single point of a slab, in VASP, 6 runs (40 atoms): 1,994 to 8,877 s each on 32 vCPUs (AMD EPYC, Intel Xeon).", "PBEsol single point of a partly opened cut, in VASP, 2 runs (40 atoms): 907 to 1,590 s each on 32 vCPUs (AMD EPYC, Intel Xeon).", "RPBE relaxation of the crystal, in VASP (1 atoms): 36 s on 16 vCPUs (AMD EPYC).", "RPBE single point of the closed cell, in VASP, 2 runs (40 atoms): 942 to 1,353 s each on 32 vCPUs (AMD EPYC, Intel Xeon).", "RPBE single point of a slab, in VASP, 6 runs (40 atoms): 1,734 to 7,254 s each on 32 vCPUs (AMD EPYC, Intel Xeon).", "RPBE single point of a partly opened cut, in VASP, 2 runs (40 atoms): 847 to 1,747 s each on 32 vCPUs (AMD EPYC).", "r²SCAN+rVV10 single point of the closed cell, in VASP, 2 runs (40 atoms): 1,224 to 1,664 s each on 32 vCPUs (AMD EPYC).", "r²SCAN+rVV10 single point of a slab, in VASP, 4 runs (40 atoms): 1,966 to 11,039 s each on 32 vCPUs (AMD EPYC, Intel Xeon).", "r²SCAN+rVV10 single point of a partly opened cut, in VASP, 2 runs (40 atoms): 1,623 to 1,808 s each on 32 vCPUs (AMD EPYC).", "r²SCAN relaxation of the crystal with its guest, in VASP (40 atoms): 3,077 s on 32 vCPUs (Intel Xeon)."]}